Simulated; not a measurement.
{"series": "Defects on a site of O in quartz-type GeO2, at the charge 0", "what_changes": "the guest", "about": "These values are gathered from the members' own records, and the series may have further members that aren't given here. A pair of members is compared in the methods that have both. The methods disagree on it if two put it in opposite orders, each by more than any stated margin, and it's otherwise too close to tell if one is within that margin. Signs are counted likewise. A percentage is null where the mean size is within the margin. Agreement between methods doesn't show that they're right.", "quantities": [{"quantity": "the relaxation volume, in Å³", "methods_and_checks": ["Plane-wave PAW DFT, from supercells' stresses, with each method on its own lattice. Against measurements, and as a share of their mean size, HSE06 missed the volumes of 12 dopants in Si, Ge, GaAs and diamond by 20% on average, the pressure shifts of 16 levels in Si, Ge, GaAs and InP by 19%, and the traceless dipoles of 6 defects in Si and diamond by 26%, with every clear sign right. Most of those levels' shifts are largely the band's own. No other host was checked, and so no oxide or nitride."], "members": [{"member": "N on a site of O", "HSE06": 1.8, "DD-r²SCAN": 2.1, "r²SCAN": 1.7}, {"member": "S on a site of O", "HSE06": 17.4, "DD-r²SCAN": 18.7, "r²SCAN": 18.4}, {"member": "a vacancy of O", "HSE06": -10.4, "DD-r²SCAN": -9.5, "r²SCAN": -8.9}], "agreement": {"margin": 0.7, "all methods": {"on_each_member's_sign": {"agree": 3, "disagree": 0}, "on_each_pair's_order": {"agree": 3, "disagree": 0}}, "DD-r²SCAN against HSE06": {"on_each_member's_sign": {"agree": 3, "disagree": 0}, "on_each_pair's_order": {"agree": 3, "disagree": 0}, "mean_difference": 0.833, "mean_absolute_difference_as_percent_of_the_mean_size": 8.4, "mean_absolute_difference_in_changes_between_members_as_percent_of_their_mean_size": 3.6}, "r²SCAN against HSE06": {"on_each_member's_sign": {"agree": 3, "disagree": 0}, "on_each_pair's_order": {"agree": 3, "disagree": 0}, "mean_difference": 0.8, "mean_absolute_difference_as_percent_of_the_mean_size": 8.8, "mean_absolute_difference_in_changes_between_members_as_percent_of_their_mean_size": 5.8}}}]}